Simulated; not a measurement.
{"formula": "Ba2In(OH)7", "space_group": "C2/c", "property": "Bader charges", "method": {"name": "r²SCAN, with Bader's analysis of the density", "program": "our DFT code", "known_error": "In our tests on over 100 crystals, our DFT code's and VASP's mean charges of an element differed by 0.01 e in the median, and by about 0.3 e at most, in perchlorates, where our DFT code's match a calculation with all the electrons."}, "notes": ["Sites are numbered by element in the order of the structure's list, and are given only where an element's atoms differ by 0.05 e or more.", "A Bader charge is not an oxidation state: in a salt it's usually smaller, and in an alloy it also counts how the atoms share the space.", "Our own script averages the atoms' charges, and gives any maximum of the density on a bond between two like atoms of a non-metal or metalloid to those atoms.", "The remaining notes are on the crystal's structure and ground state.", "The gap in r²SCAN is typically 20 to 30% too narrow, by our tests."], "values": {"mean_charges_e": {"Ba": 1.66, "In": 1.97, "O": -1.31, "H": 0.56}, "charges_of_unlike_sites_e": {"H1": 0.52, "H2": 0.6, "H3": 0.55, "H4": 0.55}, "mean_basin_volumes_Å3": {"Ba": 24.7, "In": 11.9, "O": 17.0, "H": 2.4}}, "structure": {"cell": {"a": 11.824, "b": 6.407, "c": 10.553, "beta": 98.83}, "sites": [["Ba", "8f", 0.1216, 0.1927, 0.6341], ["In", "4c", 0.25, 0.25, 0], ["O", "4e", 0, 0.5, 0.25], ["O", "8f", 0.1021, 0.0634, 0.9013], ["O", "8f", 0.1697, 0.4572, 0.4578], ["O", "8f", 0.189, 0.2147, 0.1851], ["H", "4e", 0, 0.3498, 0.25], ["H", "8f", 0.1079, 0.4802, 0.3855], ["H", "8f", 0.1336, 0.0569, 0.3634], ["H", "8f", 0.1354, 0.3257, 0.1943]], "relaxed_in": "r²SCAN", "starting_structure": "a guess, made by putting other elements into another crystal's structure, and relaxing or resizing it with learned potentials"}, "ground_state": {"method": "r²SCAN", "program": "our DFT code", "energy_above_hull_meV_per_atom": 0, "magnetic_order": "none"}, "run_times": {"this_property": ["Our DFT code, r²SCAN single point with Bader charges (34 atoms, 108 k-points): 11 s on 16 vCPUs (AMD EPYC)."]}}